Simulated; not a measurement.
{"property": "binding of a point defect to a dislocation", "host": "Rh", "host_structure": "fcc", "dislocation": "1/2⟨110⟩ edge dislocation", "burgers_vector": "1/2⟨110⟩, 2.67 Å long", "line": "⟨112⟩", "glide_plane": "{111}", "defect": "Sc in place of Rh", "series": ["Substitutes for Rh, and its vacancy, at the 1/2⟨110⟩ edge dislocation in Rh, by defect", "Sc in place of Rh at the dislocations of Rh, by dislocation", "Substitutional Sc at the 1/2⟨110⟩ edge dislocation in fcc elements, by host"], "definition": "The defect's energy in the perfect crystal less that at its best place found at the core, each over the same cell without it, so that a positive value means attraction. The defect is defined by the atoms added and removed, and may take any shape.", "cell": "A periodic cell of 744 atoms, 9.3 Å long along the line, has two straight dislocations of opposite sign. Each lies 24 Å from the nearest other, and the cell was strained to cancel its mean normal stresses across the line, which leaves shear stresses of up to 1.4 GPa. Like dislocations repeat every 42 Å on a glide plane, which makes a split or spread core narrower than a lone one. One dislocation takes the defect.", "method": "Plane-wave PAW DFT in our DFT code, at 0 K, with no vibrations or spin–orbit coupling. Every run has a cutoff of 330 eV (the middle of its fade, and below the program's default for many elements), with our DFT code's larger frozen core for Rh, and Gaussian smearing of 0.25 eV. PBEsol relaxed the structures, at its own lattice. The values in r²SCAN and RPBE are single points on those, scaled to each one's own volume. Each supercell's energy follows our DFT code's search for lower electronic states, magnetic ones included. The reference is a perfect supercell of 288 atoms with the same length along the line. Forces are under 0.02 eV/Å, with the atoms over 11 Å across the line from the defect held, on a 1×1×2 k-mesh that is shifted by a quarter step. Half-shifted meshes of 2×3×7 and 3×3×7 in the two cells, run from the same moments with no new search, change PBEsol's binding by -0.05 eV, which is added to each method's value. They also decide between places within 0.08 eV.", "search": "At the core the learned potential PET-MAD made 47 relaxations, from unlike sites and from random leaps. DFT relaxed 5 structures: the lowest of those and some sites picked for their strain or bonding. The perfect crystal was searched likewise, with 1 in DFT.", "known_errors": "This kind of calculation narrowly missed its check against measurements. r²SCAN gave 9 of 13 bindings within a factor of 1.5 (median error 18%), while H in Al, N in Fe, O in Ta and Ag in Al were 36 to 70% too weak. Differences between like cases had 13 of 16 signs right, but a median error of 53%, where 50% was allowed. That covers only the hosts Al, Fe, Ni, Cu, Ag, Ta and W. In a test with embedded-atom potentials, this cell bound a vacancy 16% more strongly in Al and 26% more strongly in Cu than a cell over twice as wide. In 5 DFT repeats, a line at least half as long again changed the binding by 0.015 eV (3%) on average. In 11 random cases, a search twice as wide and from another seed changed none by over 0.03 eV (3%). On nine bindings in Al, Cu, Mo and W, eight of them in smaller cells, r²SCAN in VASP differed by 0.012 eV (2%) on average, and by at most 0.035 eV (9%). On 27 in Al, Nb and Ta it differed by 0.029 eV (4%) on average, and most for Fe, whose moments differed too: by 0.12 eV (14%) in Ta, and by 0.23 eV in Nb, where our DFT code found no binding. In 58 tests of r²SCAN, PBEsol and RPBE on small cells, these settings gave forces within 0.5% of those at 600 eV with the default cores.", "binding_energy_eV": {"PBEsol": 0.67, "r²SCAN": 0.65, "RPBE": 0.59}, "agreement": "All find attraction. They span 0.08 eV, or 13% of their mean size.", "by_place": {"about": "PBEsol's binding at each unlike place that it relaxed, on the relaxations' mesh, plus the finer meshes' change of the best place's binding. So the other rows can be 0.1 eV off.", "columns": ["x from the core's middle (Å)", "y", "the clean site's volume (% over the crystal's)", "nearest atoms", "binding (eV)"], "rows": [[-2.7, 1.3, 6.7, "12 Rh at 2.60–2.98 Å", 0.67], [-4.1, 1.3, 7.6, "13 Rh at 2.62–3.14 Å", 0.66], [18.4, -0.3, 0.0, "12 Rh at 2.69–2.72 Å", 0.01, "between the dislocations"], [-3.7, -3.1, -3.2, "12 Rh at 2.59–2.74 Å", -0.13], [-4.9, -0.8, -2.3, "11 Rh at 2.56–2.79 Å", -0.14]]}, "structures_in_PBEsol": {"about": "Of the main states. Atoms are given in Å from the guest, with z along the line, and at the core y normal to {111}. The crystal's nearest neighbours are 2.67 Å apart. A Löwdin charge depends on its basis, and suits only a comparison of the two places.", "clean_core": {"atoms_unlike_the_crystal's_by_common_neighbour_analysis_in_4.63_ang_of_line": {"hcp": 10, "other": 8}}, "at_the_core": {"ang_from_the_core's_middle": 3.0, "side": "away from the extra half-plane (stretched)", "clean_site's_Voronoi_volume_percent_over_the_crystal's": 6.7, "nearest_atoms": "12 Rh at 2.60–2.98 Å", "ang_off_its_site": 0.07, "host_atoms_that_moved_over_0.3_bonds": 0, "Lowdin_charge_e": 0.34, "moment_added_to_the_cell_muB": 0.0, "atoms": ["Sc 0.00 0.00 0.00", "Rh 0.37 -2.24 -1.27", "Rh -1.42 2.19 0.59", "Rh 1.51 2.15 0.64", "Rh -1.44 0.03 2.28", "Rh -0.93 -2.27 1.15", "Rh 1.53 0.01 -2.28", "Rh 0.03 2.14 -1.73", "Rh 1.53 0.02 2.39", "Rh -1.51 0.05 -2.44", "Rh 1.63 -2.18 1.04", "Rh 2.96 0.02 0.05", "Rh -2.97 0.10 -0.17", "Rh -2.16 -2.17 -1.13", "Rh 0.04 2.13 2.92", "Rh 2.90 -2.19 -1.28", "Rh 2.91 2.13 -1.66", "Rh -2.79 2.24 -1.75"]}, "in_the_perfect_crystal": {"nearest_atoms": "12 Rh at 2.70 Å", "ang_off_its_site": 0.0, "host_atoms_that_moved_over_0.3_bonds": 0, "Lowdin_charge_e": 0.28, "moment_added_to_the_cell_muB": 0.0, "atoms": ["Sc 0.00 0.00 0.00", "Rh -1.35 0.00 -2.33", "Rh 1.35 0.00 2.33", "Rh 1.35 0.00 -2.33", "Rh -1.35 0.00 2.33", "Rh 0.00 2.20 -1.56", "Rh 0.00 -2.20 1.56", "Rh 1.35 2.21 0.78", "Rh -1.35 -2.21 -0.78", "Rh 1.35 -2.21 -0.78", "Rh 2.70 0.00 0.00", "Rh -1.35 2.21 0.78", "Rh -2.70 0.00 0.00", "Rh 0.00 -2.18 -3.08", "Rh 0.00 2.18 3.08", "Rh 2.66 -2.18 1.54", "Rh -2.66 2.18 -1.54", "Rh 2.66 2.18 -1.54", "Rh -2.67 -2.18 1.54"]}}, "run_times": ["PBEsol relaxation of the host alone in the dipole's cell, with a search for lower electronic states, in our DFT code (744 atoms): 226 s on one H200.", "a search of a defect's sites and shapes, with the learned potential PET-MAD, 2 runs (288 to 744 atoms): 244 to 254 s each on 16 vCPUs (AMD EPYC).", "PBEsol relaxation of the defect in the dipole's cell, with a search for lower electronic states, in our DFT code, 5 runs (744 atoms): 220 to 228 s each on one H200.", "PBEsol single point of the host alone in the dipole's cell, on a finer mesh, in our DFT code (744 atoms): 194 s on one H200.", "PBEsol single point of the defect in the dipole's cell, on a finer mesh, in our DFT code, 2 runs (744 atoms): 241 to 246 s each on one H200.", "r²SCAN single point of the defect in the dipole's cell, with a search for lower electronic states, in our DFT code (744 atoms): 375 s on one H200.", "r²SCAN single point of the host alone in the dipole's cell, with a search for lower electronic states, in our DFT code (744 atoms): 344 s on one H200.", "RPBE single point of the defect in the dipole's cell, with a search for lower electronic states, in our DFT code (744 atoms): 239 s on one H200.", "RPBE single point of the host alone in the dipole's cell, with a search for lower electronic states, in our DFT code (744 atoms): 210 s on one H200.", "PBEsol relaxation of the host alone in the perfect supercell, with a search for lower electronic states, in our DFT code (288 atoms): 783 s on 16 vCPUs (AMD EPYC).", "PBEsol relaxation of the defect in the perfect supercell, with a search for lower electronic states, in our DFT code (288 atoms): 899 s on 16 vCPUs (AMD EPYC).", "PBEsol single point of the host alone in the perfect supercell, on a finer mesh, in our DFT code (288 atoms): 35 s on one H200.", "PBEsol single point of the defect in the perfect supercell, on a finer mesh, in our DFT code (288 atoms): 36 s on one H200.", "r²SCAN single point of the defect in the perfect supercell, with a search for lower electronic states, in our DFT code (288 atoms): 2,140 s on 16 vCPUs (Intel Xeon).", "r²SCAN single point of the host alone in the perfect supercell, with a search for lower electronic states, in our DFT code (288 atoms): 1,391 s on 16 vCPUs (AMD EPYC).", "RPBE single point of the defect in the perfect supercell, with a search for lower electronic states, in our DFT code (288 atoms): 1,643 s on 16 vCPUs (AMD EPYC).", "RPBE single point of the host alone in the perfect supercell, with a search for lower electronic states, in our DFT code (288 atoms): 789 s on 16 vCPUs (AMD EPYC)."]}